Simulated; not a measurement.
{"subject": "Diffusion of N along the Σ5 (210)[001] symmetric tilt boundary of Mo (bcc)", "series": ["Solutes and the host's own atoms diffusing along the Σ5 (210)[001] symmetric tilt boundary of Mo (bcc), in which the moving element changes", "Diffusion of N along grain boundaries of Mo (bcc), in which the boundary changes", "Diffusion of N along the Σ5 (210)[001] symmetric tilt boundary of metals, in which the host changes"], "method": "Plane-wave PAW r²SCAN, at a cutoff of 510 eV, with no spin–orbit coupling, zero-point energy, tunnelling or entropy. The periodic cell has 146 sites and one defect, 7.0 Å from its images. Its size is fixed, as are the atoms at its second boundary, 13.1 Å away. The perfect crystal's cell has 128 sites, and meshes that are about as dense. A learned potential proposed the defect's forms and the hops between them, some of several atoms at once, within about 4.5 Å of the boundary. An optimiser of ours then relaxed on r²SCAN's forces the forms that might be lowest, and the forms and saddles of the lowest routes, aiming at 0.03 eV/Å, on 4 k-points and with a Gaussian smearing of 0.25 eV. Those runs had no spin. Hops in which atoms pass from site to site in a ring round the cell were left out. Each relaxed hop was traced from end to end, in steps that move no atom by more than about 1 Å, so a short one may have no points but its ends and its top. No frequencies were calculated. Each energy is a single point on 24 k-points, with a search for lower electronic states, extrapolated from a smearing of 0.15 eV. There the program solves a few k-points and interpolates to the rest, and the search's trials take a coarser mesh. The other methods are such single points on r²SCAN's deciding structures, on 24 k-points, scaled to their own volume of Mo: PBEsol (480 eV, lengths × 0.9932) and RPBE (480 eV, lengths × 1.008). Lengths, charges and moments are r²SCAN's. A route is a chain of hops that carries N on without end, at least partly along the named direction, and its migration barrier is its highest point over that defect's lowest form. Each activation energy counts from the lowest state in its own cell, so where the boundary binds the mover it can have a higher one than the crystal and still carry more. An activation energy adds the cost of forming that defect from the lowest state of N in the same cell, with the host's atoms taken from or given to the perfect crystal. N was made to travel only as an interstitial.", "known_errors": "In random cases without a gap, a second search, twice as hard and on another potential, changed the easiest direction's value by 0.03 eV on average (2% of the mean value), and by over 0.1 eV in 4 of 32, and the other direction's by 0.02 eV on average (1% of the mean value), and by over 0.1 eV in 3 of 32. In tests, mostly of metals' grain boundaries, a new search in a cell of about twice the area changed the easiest direction's value by 0.15 eV on average (8% of the mean value), and by over 0.1 eV in 7 of 12, and the other direction's by 0.13 eV on average (6% of the mean value), and by over 0.1 eV in 3 of 11. One ordered boundary or interface at 0 K isn't a real one, which is more disordered and has many routes.", "lab_check": "This sort missed its lab check, of activation energies in metals. Differences between guests in one metal were off by 0.41 eV, or 148% of their measured size. Differences between metals' self-diffusion were off by 0.50 eV, or 54% of their measured size. Most guests' measurements are of the triple product, which includes segregation, and were compared with the route's top over the guest in the perfect crystal. The median of three of our higher-energy boundaries stood for a polycrystal. Each was taken in its easiest direction, though a real polycrystal needs the harder ones too.", "clean_boundary": {"method": "r²SCAN", "crystal": "bcc", "sigma": 5, "disorientation_deg": 36.87, "energy_J_m2": 2.16, "excess_volume_A": 0.24, "work_of_separation_J_m2": 4.6, "roomiest_hole_radius_A": 2.07, "roomiest_hole_radius_in_the_bulk_A": 1.76, "repeat_in_coincidence_cells": 4, "found_by": "A search of 8,089 trials on interatomic potentials, ranked by the learned PET-MAD, varied the grains' slide, the boundary's number of atoms and its repeat, at the crystal's composition. r²SCAN relaxed the lowest candidates, and this is the lowest of those that ended soundly, or the simplest that ties with it. Another form lies within 3% of its energy."}, "doubts": ["Some of these results are doubtful; see the notes after them."], "in_the_perfect_crystal": [{"defect": "N on a site", "searched": {"PET-MAD": {"starts": 5, "forms": 1}, "r²SCAN": {"forms": 1}}, "forms": [{"form": "A", "N": {"neighbours_A": {"Mo": [2.03, 2.12, 2.12, 2.12, 2.12]}, "next_atom_beyond_those_A": 3.45, "Voronoi_volume_A3": 12.8, "from_the_nearest_Mo_site_A": 1.37, "Bader_charge_e": -1.41}, "over_the_lowest_form_eV": {"r²SCAN": 0.0}}], "lowest_form_over_the_lowest_state_of_N_here_eV": {"r²SCAN": 1.05, "PBEsol": 0.96, "RPBE": 0.87}}, {"defect": "N as an interstitial", "searched": {"PET-MAD": {"starts": 18, "forms": 1, "paths": 10}, "r²SCAN": {"forms": 1, "paths": 1}}, "forms": [{"form": "A", "N": {"neighbours_A": {"Mo": [1.93, 1.93, 2.19, 2.19, 2.19, 2.19]}, "next_atom_beyond_those_A": 3.54, "Voronoi_volume_A3": 9.2, "Bader_charge_e": -1.54}, "over_the_lowest_form_eV": {"r²SCAN": 0.0}}], "lowest_form_over_the_lowest_state_of_N_here_eV": {"r²SCAN": 0.0, "PBEsol": 0.0, "RPBE": 0.0}, "main_hops": [{"hop": 1, "between_forms": ["A", "A"], "atoms_that_move_A": [["N", 1.57]], "N_at_the_top": {"neighbours_A": {"Mo": [1.95, 1.95, 1.95, 1.95]}, "next_atom_beyond_those_A": 2.87, "Voronoi_volume_A3": 10.0, "Bader_charge_e": -1.44}, "top_over_its_two_ends_eV": {"r²SCAN": [0.79, 0.79]}, "top_over_the_lowest_form_eV": {"r²SCAN": 0.79}}], "lowest_route_in_any_direction": {"hops_in_a_repeat": 2, "repeat_A": 3.15, "highest_hop": 1, "migration_barrier_eV": {"r²SCAN": 0.79, "PBEsol": 0.79, "RPBE": 0.68}}}], "at_the_boundary": [{"defect": "N on a site", "searched": {"PET-MAD": {"starts": 43, "forms": 28}, "r²SCAN": {"forms": 2}}, "forms": [{"form": "A", "N": {"height_A": 0.52, "neighbours_A": {"Mo": [2.09, 2.11, 2.12, 2.12, 2.18, 2.2]}, "next_atom_beyond_those_A": 3.43, "Voronoi_volume_A3": 10.0, "from_the_nearest_Mo_site_A": 1.58, "Bader_charge_e": -1.55}, "host_atoms_well_off_their_sites": 2, "over_the_lowest_form_eV": {"r²SCAN": 0.0}}], "lowest_form_over_the_lowest_state_of_N_here_eV": {"r²SCAN": 0.34, "PBEsol": 0.25, "RPBE": 0.23}}, {"defect": "N as an interstitial", "searched": {"PET-MAD": {"starts": 224, "forms": 85, "paths": 522}, "r²SCAN": {"forms": 15, "paths": 17, "further_tops_looked_at": 8}}, "forms": [{"form": "A", "N": {"height_A": 0.63, "neighbours_A": {"Mo": [2.1, 2.1, 2.1, 2.1, 2.13, 2.19]}, "next_atom_beyond_those_A": 3.25, "Voronoi_volume_A3": 9.8, "Bader_charge_e": -1.55}, "over_the_lowest_form_eV": {"r²SCAN": 0.0}}, {"form": "B", "N": {"height_A": 0.63, "neighbours_A": {"Mo": [2.1, 2.1, 2.1, 2.1, 2.13, 2.19]}, "next_atom_beyond_those_A": 3.25, "Voronoi_volume_A3": 9.8, "Bader_charge_e": -1.55}, "over_the_lowest_form_eV": {"r²SCAN": 0.03}}, {"form": "C", "N": {"height_A": 0.62, "neighbours_A": {"Mo": [2.1, 2.1, 2.1, 2.1, 2.13, 2.18]}, "next_atom_beyond_those_A": 3.25, "Voronoi_volume_A3": 9.8, "Bader_charge_e": -1.55}, "host_atoms_well_off_their_sites": 3, "over_the_lowest_form_eV": {"r²SCAN": 0.05}}, {"form": "D", "N": {"height_A": 0.53, "neighbours_A": {"Mo": [2.02, 2.04, 2.16, 2.19, 2.19, 2.3]}, "next_atom_beyond_those_A": 3.32, "Voronoi_volume_A3": 10.2, "Bader_charge_e": -1.52}, "over_the_lowest_form_eV": {"r²SCAN": 0.24}}, {"form": "E", "N": {"height_A": 1.04, "neighbours_A": {"Mo": [2.01, 2.03, 2.04, 2.06, 2.07]}, "next_atom_beyond_those_A": 3.13, "Voronoi_volume_A3": 10.7, "Bader_charge_e": -1.47}, "over_the_lowest_form_eV": {"r²SCAN": 0.25}}, {"form": "F", "N": {"height_A": 0.51, "neighbours_A": {"Mo": [2.02, 2.03, 2.16, 2.18, 2.2, 2.34]}, "next_atom_beyond_those_A": 3.34, "Voronoi_volume_A3": 10.3, "Bader_charge_e": -1.52}, "over_the_lowest_form_eV": {"r²SCAN": 0.25}}, {"form": "G", "N": {"height_A": 1.04, "neighbours_A": {"Mo": [2.01, 2.03, 2.04, 2.06, 2.07]}, "next_atom_beyond_those_A": 3.13, "Voronoi_volume_A3": 10.6, "Bader_charge_e": -1.47}, "over_the_lowest_form_eV": {"r²SCAN": 0.27}}, {"form": "H", "N": {"height_A": 0.52, "neighbours_A": {"Mo": [2.03, 2.05, 2.06, 2.13, 2.14]}, "next_atom_beyond_those_A": 3.08, "Voronoi_volume_A3": 10.9, "Bader_charge_e": -1.48}, "over_the_lowest_form_eV": {"r²SCAN": 0.28}}, {"form": "I", "N": {"height_A": 1.28, "neighbours_A": {"Mo": [2.14, 2.18, 2.19, 2.21, 2.22, 2.26, 2.26]}, "next_atom_beyond_those_A": 2.89, "Voronoi_volume_A3": 9.7, "Bader_charge_e": -1.5}, "over_the_lowest_form_eV": {"r²SCAN": 0.45}}, {"form": "J", "N": {"height_A": 0.07, "neighbours_A": {"Mo": [2.02, 2.03, 2.12, 2.12, 2.26, 2.27]}, "next_atom_beyond_those_A": 3.28, "Voronoi_volume_A3": 10.0, "Bader_charge_e": -1.52}, "over_the_lowest_form_eV": {"r²SCAN": 0.63}}, {"form": "K", "N": {"height_A": 0.07, "neighbours_A": {"Mo": [1.98, 2.0, 2.19, 2.19, 2.26, 2.27]}, "next_atom_beyond_those_A": 3.48, "Voronoi_volume_A3": 10.3, "Bader_charge_e": -1.51}, "over_the_lowest_form_eV": {"r²SCAN": 0.95}}, {"form": "L", "N": {"height_A": 1.07, "neighbours_A": {"Mo": [1.94, 1.94, 2.05, 2.11, 2.14]}, "next_atom_beyond_those_A": 3.28, "Voronoi_volume_A3": 10.3, "Bader_charge_e": -1.48}, "over_the_lowest_form_eV": {"r²SCAN": 1.12}}], "lowest_form_over_the_lowest_state_of_N_here_eV": {"r²SCAN": 0.0, "PBEsol": 0.0, "RPBE": 0.0}, "main_hops": [{"hop": 1, "between_forms": ["D", "E"], "atoms_that_move_A": [["N", 2.1]], "N_at_the_top": {"height_A": 0.61, "neighbours_A": {"Mo": [1.94, 1.95, 2.09, 2.11]}, "next_atom_beyond_those_A": 2.78, "Voronoi_volume_A3": 11.7, "Bader_charge_e": -1.43}, "top_over_its_two_ends_eV": {"r²SCAN": [0.68, 0.67]}, "top_over_the_lowest_form_eV": {"r²SCAN": 0.92}}, {"hop": 2, "between_forms": ["H", "B"], "atoms_that_move_A": [["N", 1.94]], "N_at_the_top": {"height_A": 0.06, "neighbours_A": {"Mo": [2.0, 2.0, 2.09, 2.1]}, "next_atom_beyond_those_A": 2.68, "Voronoi_volume_A3": 11.1, "Bader_charge_e": -1.44}, "top_over_its_two_ends_eV": {"r²SCAN": [0.65, 0.9]}, "top_over_the_lowest_form_eV": {"r²SCAN": 0.93}}, {"hop": 3, "between_forms": ["C", "D"], "atoms_that_move_A": [["N", 1.75], ["Mo", 0.87]], "N_at_the_top": {"height_A": 0.05, "neighbours_A": {"Mo": [2.0, 2.0, 2.09, 2.1]}, "next_atom_beyond_those_A": 2.68, "Voronoi_volume_A3": 11.1, "Bader_charge_e": -1.43}, "top_over_its_two_ends_eV": {"r²SCAN": [0.89, 0.7]}, "top_over_the_lowest_form_eV": {"r²SCAN": 0.94}}, {"hop": 4, "between_forms": ["B", "G"], "atoms_that_move_A": [["N", 1.91], ["Mo", 1.25], ["Mo", 0.95], ["Mo", 0.94], ["Mo", 0.92], ["Mo", 0.89]], "N_at_the_top": {"height_A": 0.62, "neighbours_A": {"Mo": [1.93, 1.95, 2.09, 2.1]}, "next_atom_beyond_those_A": 2.79, "Voronoi_volume_A3": 11.7, "Bader_charge_e": -1.43}, "top_over_its_two_ends_eV": {"r²SCAN": [0.92, 0.68]}, "top_over_the_lowest_form_eV": {"r²SCAN": 0.95}}, {"hop": 5, "between_forms": ["J", "F"], "atoms_that_move_A": [["N", 1.92]], "N_at_the_top": {"height_A": 0.24, "neighbours_A": {"Mo": [1.98, 2.0, 2.02, 2.25]}, "next_atom_beyond_those_A": 2.6, "Voronoi_volume_A3": 11.4, "Bader_charge_e": -1.41}, "top_over_its_two_ends_eV": {"r²SCAN": [0.46, 0.85]}, "top_over_the_lowest_form_eV": {"r²SCAN": 1.1}}, {"hop": 6, "between_forms": ["K", "J"], "atoms_that_move_A": [["N", 1.57]], "N_at_the_top": {"height_A": 0.07, "neighbours_A": {"Mo": [1.93, 1.97, 2.13, 2.23]}, "next_atom_beyond_those_A": 2.68, "Voronoi_volume_A3": 11.6, "Bader_charge_e": -1.4}, "top_over_its_two_ends_eV": {"r²SCAN": [0.48, 0.79]}, "top_over_the_lowest_form_eV": {"r²SCAN": 1.42}}, {"hop": 7, "between_forms": ["K", "L"], "atoms_that_move_A": [["N", 1.54]], "N_at_the_top": {"height_A": 0.63, "neighbours_A": {"Mo": [1.93, 1.96, 1.97, 1.99]}, "next_atom_beyond_those_A": 2.82, "Voronoi_volume_A3": 11.2, "Bader_charge_e": -1.43}, "top_over_its_two_ends_eV": {"r²SCAN": [0.66, 0.48]}, "top_over_the_lowest_form_eV": {"r²SCAN": 1.6}}, {"hop": 8, "between_forms": ["L", "I"], "atoms_that_move_A": [["N", 1.93]], "N_at_the_top": {"height_A": 0.93, "neighbours_A": {"Mo": [1.95, 1.95, 2.04, 2.09]}, "next_atom_beyond_those_A": 2.65, "Voronoi_volume_A3": 10.4, "Bader_charge_e": -1.44}, "top_over_its_two_ends_eV": {"r²SCAN": [0.63, 1.29]}, "top_over_the_lowest_form_eV": {"r²SCAN": 1.75}}], "lowest_route_along_[001]": {"highest_hop": 4, "migration_barrier_eV": {"r²SCAN": 0.95, "PBEsol": 0.98, "RPBE": 0.84}}, "lowest_route_along_[1-20]": {"hops_in_a_repeat": 6, "repeat_A": {"[001]": 0.0, "[1-20]": 7.04}, "highest_hop": 8, "migration_barrier_eV": {"r²SCAN": 1.75, "PBEsol": 1.71, "RPBE": 1.54}}}], "result": {"in the perfect crystal": {"carried_in_r²SCAN_by": "N as an interstitial", "activation_energy_eV": {"r²SCAN": 0.79, "PBEsol": 0.79, "RPBE": 0.68}}, "along [001]": {"carried_in_r²SCAN_by": "N as an interstitial", "activation_energy_eV": {"r²SCAN": 0.95, "PBEsol": 0.98, "RPBE": 0.84}}, "along [1-20]": {"carried_in_r²SCAN_by": "N as an interstitial", "activation_energy_eV": {"r²SCAN": 1.75, "PBEsol": 1.71, "RPBE": 1.54}}, "segregation_energy_eV_negative_if_bound": {"r²SCAN": -2.26, "PBEsol": -2.22, "RPBE": -2.06}, "easiest_top_over_the_lowest_state_in_the_perfect_crystal_eV": {"r²SCAN": -1.31, "PBEsol": -1.24, "RPBE": -1.23}, "easiest_direction_less_the_perfect_crystal_eV": {"r²SCAN": 0.16, "PBEsol": 0.19, "RPBE": 0.15}, "agreement": "The methods agree on the sign. In r²SCAN, PBEsol and RPBE the activation energy is higher along the boundary. They span 0.04 eV, or 21% of the largest.", "with_the_segregation_energy_counted": {"about": "That difference plus the segregation energy is the change in the activation energy of the flux of N, while it's dilute and in equilibrium with the perfect crystal. A strongly bound one soon fills its sites, and then gains less.", "easiest_direction_less_the_perfect_crystal_eV": {"r²SCAN": -2.1, "PBEsol": -2.03, "RPBE": -1.91}, "agreement": "The methods agree on the sign. In r²SCAN, PBEsol and RPBE that flux has a lower activation energy along the boundary. They span 0.19 eV, or 9% of the largest."}, "log10_rates": {"about": "The common logarithm of (kT/h) exp(−E/kT), per second, with that activation energy as E. The prefactor is assumed, and entropies and correlation are left out, so it may be off by a few powers of ten.", "at_100_C": {"easiest direction": {"r²SCAN": 0.1, "PBEsol": -0.3, "RPBE": 1.5, "spread": 1.8}, "perfect crystal": {"r²SCAN": 2.2, "PBEsol": 2.2, "RPBE": 3.7, "spread": 1.5}}, "at_400_C": {"easiest direction": {"r²SCAN": 6.0, "PBEsol": 5.8, "RPBE": 6.9, "spread": 1.1}, "perfect crystal": {"r²SCAN": 7.2, "PBEsol": 7.2, "RPBE": 8.1, "spread": 0.9}}}}, "structures": {"of": "N as an interstitial, at the boundary, relaxed in r²SCAN", "cell_A": [[12.6031, 0.0, 0.0], [0.0, 7.0453, 0.0], [0.0, 0.0, 26.1918]], "boundary_at_z_A": 13.1, "symbols": "Mo Mo Mo Mo Mo Mo Mo Mo Mo Mo Mo Mo Mo Mo Mo Mo Mo Mo Mo Mo Mo Mo Mo Mo Mo Mo Mo Mo Mo Mo Mo Mo Mo Mo Mo Mo Mo Mo Mo Mo Mo Mo Mo Mo Mo Mo Mo Mo Mo Mo Mo Mo Mo Mo Mo Mo Mo Mo Mo Mo Mo Mo Mo Mo Mo Mo Mo Mo Mo Mo Mo Mo Mo Mo Mo Mo Mo Mo Mo Mo Mo Mo Mo Mo Mo Mo Mo Mo Mo Mo Mo Mo Mo Mo Mo Mo Mo Mo Mo Mo Mo Mo Mo Mo Mo Mo Mo Mo Mo Mo Mo Mo Mo Mo Mo Mo Mo Mo Mo Mo Mo Mo Mo Mo Mo Mo Mo Mo Mo Mo Mo Mo Mo Mo Mo Mo Mo Mo Mo Mo Mo Mo Mo Mo Mo Mo N", "lowest_form_A": [[9.45, 1.68, 0.0], [4.4, 1.76, 0.13], [6.96, 1.77, 0.29], [11.81, 4.15, 1.01], [2.4, 4.18, 1.03], [8.64, 4.18, 1.04], [5.54, 4.22, 1.05], [0.78, 6.44, 1.41], [10.29, 6.4, 1.43], [3.93, 6.38, 1.48], [7.13, 6.35, 1.51], [11.78, 6.35, 24.68], [2.38, 6.38, 24.72], [8.61, 6.4, 24.76], [5.52, 6.44, 24.79], [0.76, 4.22, 25.15], [10.26, 4.18, 25.15], [3.9, 4.18, 25.16], [7.09, 4.15, 25.18], [11.94, 1.77, 25.9], [1.9, 1.76, 26.06], [11.82, 1.43, 2.28], [2.43, 1.42, 2.37], [8.66, 1.4, 2.45], [5.53, 1.39, 2.48], [0.81, 3.54, 3.03], [10.24, 3.54, 3.04], [3.98, 3.54, 3.07], [7.09, 3.54, 3.09], [11.84, 5.68, 3.66], [2.38, 5.68, 3.7], [8.68, 5.67, 3.72], [5.53, 5.67, 3.74], [0.8, 0.71, 4.4], [10.26, 0.7, 4.42], [3.95, 0.71, 4.45], [7.1, 0.71, 4.46], [11.83, 2.85, 5.11], [2.38, 2.85, 5.14], [8.68, 2.85, 5.16], [5.52, 2.85, 5.19], [0.8, 4.96, 5.81], [10.26, 4.96, 5.82], [3.95, 4.96, 5.85], [7.1, 4.96, 5.86], [11.83, 7.07, 6.5], [2.38, 0.02, 6.53], [8.68, 7.06, 6.54], [5.52, 0.02, 6.58], [0.8, 2.13, 7.23], [10.25, 2.13, 7.24], [3.95, 2.13, 7.27], [7.1, 2.13, 7.28], [11.83, 4.24, 7.89], [2.38, 4.24, 7.93], [8.68, 4.24, 7.94], [5.53, 4.24, 7.98], [0.8, 6.38, 8.63], [10.24, 6.38, 8.63], [3.95, 6.38, 8.68], [7.09, 6.38, 8.68], [11.82, 1.43, 9.35], [2.38, 1.42, 9.36], [8.66, 1.42, 9.37], [5.52, 1.4, 9.43], [0.78, 3.54, 10.01], [10.26, 3.53, 10.01], [3.93, 3.54, 10.06], [7.1, 3.54, 10.06], [11.82, 5.67, 10.58], [2.33, 5.68, 10.67], [8.72, 5.68, 10.68], [5.52, 5.64, 10.83], [0.83, 0.76, 11.61], [10.21, 0.76, 11.61], [3.97, 0.65, 11.66], [7.06, 0.64, 11.67], [11.82, 2.95, 12.06], [2.35, 2.91, 12.05], [8.69, 2.9, 12.06], [5.52, 2.9, 12.08], [0.6, 5.24, 12.88], [10.47, 5.22, 12.9], [3.05, 5.36, 13.14], [8.01, 5.34, 13.16], [5.53, 5.26, 13.42], [0.82, 2.85, 14.13], [10.2, 2.83, 14.14], [3.96, 2.84, 14.15], [7.06, 2.84, 14.15], [11.81, 0.57, 14.42], [2.34, 0.65, 14.56], [8.67, 0.65, 14.58], [5.5, 0.69, 14.61], [0.85, 5.59, 15.43], [10.16, 5.59, 15.44], [3.95, 5.64, 15.58], [7.07, 5.64, 15.58], [11.8, 3.49, 16.12], [2.38, 3.49, 16.16], [8.63, 3.49, 16.17], [5.51, 3.5, 16.2], [0.78, 1.36, 16.77], [10.23, 1.35, 16.78], [3.93, 1.37, 16.84], [7.08, 1.37, 16.84], [11.8, 6.34, 17.48], [2.35, 6.34, 17.54], [8.66, 6.33, 17.55], [5.51, 6.34, 17.58], [0.78, 4.19, 18.22], [10.23, 4.19, 18.23], [3.93, 4.2, 18.29], [7.08, 4.19, 18.3], [11.8, 2.09, 18.91], [2.35, 2.09, 18.93], [8.65, 2.09, 18.94], [5.5, 2.09, 18.97], [0.77, -0.02, 19.61], [10.22, 7.03, 19.62], [3.92, -0.01, 19.67], [7.08, 7.03, 19.69], [11.8, 4.93, 20.32], [2.35, 4.93, 20.35], [8.65, 4.92, 20.37], [5.5, 4.92, 20.39], [0.77, 2.82, 21.0], [10.22, 2.82, 21.02], [3.92, 2.82, 21.06], [7.08, 2.82, 21.09], [11.8, 0.68, 21.73], [2.35, 0.68, 21.75], [8.64, 0.68, 21.77], [5.5, 0.68, 21.8], [0.77, 5.64, 22.45], [10.22, 5.65, 22.47], [3.92, 5.65, 22.5], [7.07, 5.66, 22.53], [11.81, 3.52, 23.1], [2.33, 3.53, 23.13], [8.67, 3.52, 23.15], [5.49, 3.52, 23.17], [0.77, 1.38, 23.71], [10.24, 1.39, 23.74], [3.87, 1.4, 23.83], [7.08, 1.42, 23.92], [11.82, 6.77, 12.46]], "top_of_the_easiest_route_A": [[9.45, 1.68, 0.0], [4.4, 1.76, 0.13], [6.96, 1.77, 0.29], [11.81, 4.15, 1.01], [2.4, 4.18, 1.03], [8.64, 4.18, 1.04], [5.54, 4.22, 1.05], [0.78, 6.44, 1.41], [10.29, 6.4, 1.43], [3.93, 6.38, 1.48], [7.13, 6.35, 1.51], [11.78, 6.35, 24.68], [2.38, 6.38, 24.72], [8.61, 6.4, 24.76], [5.52, 6.44, 24.79], [0.76, 4.22, 25.15], [10.26, 4.18, 25.15], [3.9, 4.18, 25.16], [7.09, 4.15, 25.18], [11.94, 1.77, 25.9], [1.9, 1.76, 26.06], [11.82, 1.43, 2.27], [2.43, 1.42, 2.37], [8.66, 1.4, 2.45], [5.53, 1.39, 2.48], [0.81, 3.54, 3.03], [10.24, 3.54, 3.04], [3.97, 3.54, 3.07], [7.09, 3.53, 3.08], [11.84, 5.68, 3.66], [2.38, 5.68, 3.7], [8.68, 5.66, 3.71], [5.52, 5.67, 3.73], [0.8, 0.71, 4.4], [10.27, 0.7, 4.41], [3.94, 0.71, 4.44], [7.1, 0.71, 4.45], [11.84, 2.85, 5.11], [2.38, 2.85, 5.14], [8.68, 2.85, 5.15], [5.52, 2.85, 5.18], [0.8, 4.95, 5.81], [10.26, 4.95, 5.81], [3.94, 4.96, 5.84], [7.1, 4.96, 5.84], [11.84, 7.07, 6.5], [2.37, 0.02, 6.54], [8.68, 7.07, 6.53], [5.52, 0.03, 6.56], [0.8, 2.13, 7.24], [10.26, 2.12, 7.23], [3.94, 2.13, 7.26], [7.1, 2.13, 7.25], [11.83, 4.23, 7.9], [2.37, 4.24, 7.95], [8.68, 4.24, 7.91], [5.52, 4.25, 7.94], [0.8, 6.36, 8.63], [10.25, 6.38, 8.62], [3.94, 6.38, 8.68], [7.09, 6.38, 8.65], [11.83, 1.41, 9.35], [2.37, 1.39, 9.37], [8.68, 1.43, 9.36], [5.53, 1.43, 9.38], [0.78, 3.53, 10.02], [10.24, 3.54, 10.0], [3.95, 3.56, 10.02], [7.12, 3.56, 10.02], [11.82, 5.67, 10.64], [2.35, 5.62, 10.77], [8.68, 5.69, 10.61], [5.59, 5.67, 10.7], [0.75, 0.68, 11.55], [10.23, 0.72, 11.59], [3.98, 0.82, 11.58], [7.08, 0.73, 11.61], [11.78, 2.86, 12.04], [2.33, 2.84, 12.02], [8.68, 2.89, 12.06], [5.6, 2.98, 12.07], [-0.02, 5.31, 13.1], [10.14, 5.29, 12.78], [2.43, 4.97, 13.58], [7.61, 5.4, 12.99], [5.11, 5.33, 13.31], [0.79, 2.75, 14.14], [10.25, 2.91, 14.12], [3.95, 2.79, 14.15], [7.08, 2.92, 14.15], [11.77, 0.62, 14.51], [2.38, 0.67, 14.6], [8.7, 0.62, 14.51], [5.6, 0.71, 14.64], [0.8, 5.62, 15.56], [10.24, 5.62, 15.38], [3.94, 5.65, 15.63], [7.04, 5.65, 15.5], [11.82, 3.5, 16.14], [2.37, 3.47, 16.21], [8.65, 3.52, 16.16], [5.49, 3.51, 16.19], [0.79, 1.35, 16.81], [10.23, 1.37, 16.77], [3.94, 1.38, 16.85], [7.08, 1.38, 16.82], [11.79, 6.34, 17.52], [2.35, 6.33, 17.57], [8.66, 6.35, 17.53], [5.52, 6.34, 17.58], [0.77, 4.19, 18.26], [10.23, 4.21, 18.22], [3.94, 4.19, 18.3], [7.09, 4.21, 18.27], [11.8, 2.1, 18.92], [2.36, 2.08, 18.96], [8.65, 2.1, 18.94], [5.51, 2.1, 18.97], [0.77, -0.01, 19.64], [10.22, 7.04, 19.62], [3.94, -0.01, 19.68], [7.08, 7.04, 19.67], [11.8, 4.93, 20.34], [2.36, 4.93, 20.37], [8.65, 4.93, 20.36], [5.51, 4.93, 20.4], [0.77, 2.82, 21.02], [10.22, 2.83, 21.02], [3.93, 2.82, 21.07], [7.08, 2.83, 21.08], [11.8, 0.69, 21.73], [2.36, 0.68, 21.76], [8.64, 0.69, 21.77], [5.51, 0.69, 21.8], [0.77, 5.65, 22.46], [10.22, 5.65, 22.46], [3.93, 5.66, 22.51], [7.08, 5.66, 22.52], [11.81, 3.52, 23.11], [2.33, 3.52, 23.14], [8.67, 3.53, 23.15], [5.5, 3.52, 23.17], [0.77, 1.38, 23.72], [10.24, 1.39, 23.74], [3.88, 1.4, 23.83], [7.09, 1.42, 23.92], [3.42, -0.8, 12.47]]}, "notes_on_the_results": {"doubts": ["For N as an interstitial, at the boundary: its highest hop along [001] moves 6 atoms at once, by 6.9 Å in all, in a cell only 7.0 Å wide, so its barrier may depend on that width."]}, "run_times": ["search for forms and paths on the learned potential PET-MAD, 15 runs (128 to 147 atoms): 2 to 1,241 s each on 8 vCPUs (AMD EPYC, Intel Xeon).", "search for forms and paths on the learned potential PET-MAD (147 atoms): 6,176 s on 16 vCPUs (AMD EPYC).", "r²SCAN relaxations of forms, paths and saddles in the DFT code, 38 runs (146 to 147 atoms): 107 to 2,462 s each on 16 vCPUs (AMD EPYC, Intel Xeon).", "r²SCAN single point, with a search for lower electronic states, in the DFT code, 25 runs (128 to 147 atoms): 36 to 59 s each on one H100.", "PBEsol stresses of the perfect crystal, for its lattice, in the DFT code (1 atoms): 5 s on 16 vCPUs (AMD EPYC).", "PBEsol single point, with a search for lower electronic states, in the DFT code, 10 runs (128 to 147 atoms): 27 to 46 s each on one H100.", "RPBE stresses of the perfect crystal, for its lattice, in the DFT code (1 atoms): 4 s on 16 vCPUs (AMD EPYC).", "RPBE single point, with a search for lower electronic states, in the DFT code, 10 runs (128 to 147 atoms): 18 to 35 s each on one H100.", "r²SCAN relaxations of forms, paths and saddles in the DFT code, 3 runs (128 to 129 atoms): 866 to 1,011 s each on 8 vCPUs (Intel Xeon).", "r²SCAN single point, with a search for lower electronic states, in the DFT code (128 atoms): 387 s on 16 vCPUs (AMD EPYC).", "PBEsol single point, with a search for lower electronic states, in the DFT code (128 atoms): 217 s on 16 vCPUs (AMD EPYC).", "RPBE single point, with a search for lower electronic states, in the DFT code (128 atoms): 160 s on 16 vCPUs (AMD EPYC)."]}